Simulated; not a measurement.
{"series": "Adsorption of the methylaluminium chlorides on hydroxylated tetragonal SrTiO₃(001), SrO-ended, with 3.3 OH that bridge two Sr and 3.3 lattice OH per nm²", "what_changes": "the number of Cl", "about": "These values are gathered from the members' own records, and the series may have further members that aren't given here. A pair of members is compared in the methods that have both. The methods disagree on it if two put it in opposite orders, each by more than any stated margin, and it's otherwise too close to tell if one is within that margin. Signs are counted likewise. A percentage is null where the mean size is within the margin. Agreement between methods doesn't show that they're right.", "quantities": [{"quantity": "adsorption energy, in eV", "methods_and_checks": ["Plane-wave PAW DFT, with one adsorbate in a periodic slab's cell. A learned potential proposed the poses, r²SCAN+rVV10 relaxed the best, and the other functionals took its lowest structure, which they relaxed again on metals and left as it was elsewhere, so another form may be lower in them. Each value is for the lowest structure found in which the adsorbate stays whole, counted from the clean slab and the free adsorbate, and is negative for binding. A member that reacted in every start, or in effect in its lowest structure, is missing. Reactions weren't searched for and no barrier was calculated, so a member with no remark on a lower product may be only metastable too. Members can also differ in their cell, as each one's coverage shows, and unlike surfaces in their slab's thickness and in how fully they're ended."], "members": [{"member": "AlMe3", "note": "0.8 per nm²; Al bonded to the surface's O at 1.80 Å, with 1 Sr–O bond of the slab opened; counted from a metastable form of the clean slab; counted from the monomer, though its vapour can be largely dimers; its class is unchecked against measurements", "r²SCAN+rVV10": -2.63, "rev-vdW-DF2": -2.21, "RPBE-D3": -2.17, "HSE06-D3": -2.74, "ωB97M-V": -2.59}, {"member": "AlMe2Cl", "note": "0.8 per nm²; Al bonded to the surface's O at 1.80 Å, with 1 Al–Cl bond much stretched; counted from a metastable form of the clean slab; counted from the monomer, though its vapour can be largely dimers; its class is unchecked against measurements; its own record has a doubt", "r²SCAN+rVV10": -3.21, "rev-vdW-DF2": -2.7, "RPBE-D3": -2.59, "HSE06-D3": -3.33, "ωB97M-V": -3.22}, {"member": "AlCl3", "note": "0.8 per nm²; Al bonded to the surface's O at 1.76 Å; counted from a metastable form of the clean slab; counted from the monomer, though its vapour can be largely dimers; its class is unchecked against measurements", "r²SCAN+rVV10": -4.32, "rev-vdW-DF2": -3.8, "RPBE-D3": -3.54, "HSE06-D3": -4.51, "ωB97M-V": -4.39}], "agreement": {"margin": 0.05, "all methods": {"on_each_member's_sign": {"agree": 3, "disagree": 0}, "on_each_pair's_order": {"agree": 3, "disagree": 0}}, "rev-vdW-DF2 against r²SCAN+rVV10": {"on_each_member's_sign": {"agree": 3, "disagree": 0}, "on_each_pair's_order": {"agree": 3, "disagree": 0}, "mean_difference": 0.483, "mean_absolute_difference_as_percent_of_the_mean_size": 14.3, "mean_absolute_difference_in_changes_between_members_as_percent_of_their_mean_size": 5.9}, "RPBE-D3 against r²SCAN+rVV10": {"on_each_member's_sign": {"agree": 3, "disagree": 0}, "on_each_pair's_order": {"agree": 3, "disagree": 0}, "mean_difference": 0.62, "mean_absolute_difference_as_percent_of_the_mean_size": 18.3, "mean_absolute_difference_in_changes_between_members_as_percent_of_their_mean_size": 18.9}, "HSE06-D3 against r²SCAN+rVV10": {"on_each_member's_sign": {"agree": 3, "disagree": 0}, "on_each_pair's_order": {"agree": 3, "disagree": 0}, "mean_difference": -0.14, "mean_absolute_difference_as_percent_of_the_mean_size": 4.1, "mean_absolute_difference_in_changes_between_members_as_percent_of_their_mean_size": 4.7}, "ωB97M-V against r²SCAN+rVV10": {"on_each_member's_sign": {"agree": 3, "disagree": 0}, "on_each_pair's_order": {"agree": 3, "disagree": 0}, "mean_difference": -0.0133, "mean_absolute_difference_as_percent_of_the_mean_size": 1.2, "mean_absolute_difference_in_changes_between_members_as_percent_of_their_mean_size": 6.5}}}]}